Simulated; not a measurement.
{"formula": "LaCu4In8", "space_group": "I4/mmm", "property": "Bader charges", "method": {"name": "r²SCAN, with Bader's analysis of the density", "program": "our DFT code", "known_error": "In our tests on over 100 crystals, our DFT code's and VASP's mean charges of an element differed by 0.01 e in the median, and by about 0.3 e at most, in perchlorates, where our DFT code's match a calculation with all the electrons."}, "notes": ["A Bader charge is not an oxidation state: in a salt it's usually smaller, and in an alloy it also counts how the atoms share the space.", "Our own script averages the atoms' charges, and gives any maximum of the density on a bond between two like atoms of a non-metal or metalloid to those atoms.", "Electrons between the atoms, as in an electride, count as an atom's unless the density has a maximum there."], "structure": {"cell": {"a": 9.646, "c": 5.683}, "sites": [["La", "2a", 0, 0, 0], ["Cu", "8f", 0.25, 0.25, 0.25], ["In", "8i", 0.3401, 0, 0], ["In", "8j", 0.28, 0.5, 0]], "relaxed_in": "r²SCAN", "starting_structure": "a guess, made by putting other elements into a structure that a learned potential had relaxed, and scaling its cell"}, "values": {"mean_charges_e": {"La": 1.34, "Cu": -0.24, "In": -0.05}, "mean_basin_volumes_Å3": {"La": 23.8, "Cu": 15.9, "In": 22.1}}, "ground_state": {"method": "r²SCAN", "program": "our DFT code", "energy_above_hull_meV_per_atom": 91, "magnetic_order": "none"}, "run_times": {"this_property": ["Our DFT code, r²SCAN single point with Bader charges (13 atoms, 360 k-points): 45 s on 4 vCPUs (Intel Xeon)."]}}